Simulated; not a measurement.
{"property": "ideal shear strength", "host": "ZnGa2O4", "host_structure": "spinel", "load": "shear on (1 1 1) along [-1 -1 2]", "series": ["Ideal strengths of spinel ZnGa2O4", "The ideal strength of spinel crystals in shear on (1 1 1) along [-1 -1 2]"], "definition": "The crystal's (1 1 1) planes, whose normal is z, are sheared evenly towards [-1 -1 2], which is x, with its atoms and the other five stresses relaxed. The ideal strength is the first peak of the true stress against the engineering strain, along a path that keeps the cell's periodicity and the symmetry that the load leaves. It is an upper bound for a crystal with no defects, and real ones usually fail far below it.", "method": "r²SCAN, PBEsol and RPBE each relaxed the crystal and followed its own path, in VASP 6.6.1 (a patched build), in a cell of 14 atoms with 128 k-points and Gaussian smearing of 0.07 eV. All values are from plane waves to 600 eV and the PAW datasets Zn_GW, Ga_h and O_GW_new. Stresses were corrected for the basis's Pulay stress. An optimiser of ours relaxed whatever the load's symmetry leaves free, until what was left should change the stress by about 1% or 0.02 GPa, though a point, even the peak, can be some 6% high where the crystal is about to give way. The highest point was then nudged, within that symmetry, and relaxed again more tightly. A fall of under 2% or 0.03 GPa isn't counted as a peak. The peak is the highest calculated point, so its strain can be off by half a step, and its stress can be about 2% low. HSE06 is a single point at r²SCAN's peak, on 27 k-points. Its stress is the slope of its energy along that path, with r²SCAN's change to the finer mesh added, so it only estimates its own peak. The runs had no spin. r²SCAN's path was tested near its highest stress, and further back if it was unstable there. The test took the phonons by finite displacements (Phonopy), at the 2 wavevectors of a supercell of 28 atoms with 24 k-points, and long waves in every direction from the elastic constants under that stress. It misses instabilities at other wavevectors, and any that has healed by that strain. Wavevectors are in the conventional cell's reciprocal vectors. A long wave's stiffness isn't given where a phonon at Γ is imaginary. Gaps are those on the k-mesh. There is no spin–orbit coupling, zero-point motion or temperature.", "known_errors": "On the cases calculated so far, the main method missed its check against published measurements, most of them taken from abstracts or at second hand: a crystal's lowest limit in shear differed from the stress at an indenter's first pop-in by 38% (1.9 GPa) at the median of 22 crystals, and was the higher in 12, and the order was right in 83% of the pairs whose measurements differ by over 30%. In a sample of cases, a finer k-mesh with less smearing moved most peaks by under 1%, but several metals' by up to 7%. Where a curve pauses, the mesh can also decide whether that pause counts as the first peak, and so change the value severalfold. Single points in a second code, our DFT code, on the same structures gave most peak stresses within 2%, and all over 1 GPa within 6%. Where PBEsol's peak was estimated in the same way as HSE06's, as a test, it missed that functional's own by 1% at the median, but by over 10% in a few cases.", "peak_stress_GPa": {"r2SCAN": 18.2, "PBEsol": 17.4, "RPBE": 13.8, "HSE06": 18.3}, "agreement": "The methods span 4.5 GPa, or 27% of their mean size.", "strain_at_the_peak_percent": {"r2SCAN": 31.5, "PBEsol": 31.5, "RPBE": 31.5}, "how_the_path_ends": {"r2SCAN, PBEsol and RPBE": "The stress passes through a smooth peak."}, "earlier_instability": "In r²SCAN the path becomes unstable at about 21.8% strain and 15.2 GPa, which is 84% of its highest stress, by a soft phonon at Γ. Beyond that the crystal would leave this path. It may fail there, or turn into a less symmetric form that carries more, which wasn't followed.", "peak_stress_over_modulus_under_this_load_r2SCAN": 0.275, "unstrained_crystal": {"space_group": "Fd-3m (227)", "conventional_cell_to_which_the_indices_refer": {"r2SCAN": {"a_ang": 8.342}, "PBEsol": {"a_ang": 8.348}, "RPBE": {"a_ang": 8.535}}, "modulus_under_this_load_from_the_elastic_constants_r2SCAN_GPa": 66, "the_same_from_a_parabola_through_the_path's_first_three_points_r2SCAN_GPa": 66, "structure_r2SCAN": {"cell_ang": [[1.703, -2.949, 4.816], [1.703, 2.949, 4.816], [-3.406, 0.0, 4.816]], "atoms_ang": ["Zn 0.000 0.000 0.000", "Zn 0.000 0.000 3.612", "Ga 0.000 0.000 9.031", "Ga 1.703 0.000 6.622", "Ga -0.851 -1.475 6.622", "Ga -0.851 1.475 6.622", "O 0.000 0.000 5.585", "O -1.546 0.000 7.771", "O 0.773 1.339 7.771", "O 0.773 -1.339 7.771", "O 1.546 0.000 10.290", "O 0.000 0.000 12.476", "O -0.773 -1.339 10.290", "O -0.773 1.339 10.290"]}}, "path_r2SCAN": {"columns": ["strain_percent", "stress_GPa", "energy_meV_per_atom", "volume_change_percent", "strain_along_z_percent", "the_Ga–O_bond_that_stretches_most_ang", "gap_eV"], "rows": ["0.0 | 0.0 | 0.0 | 0.0 | 0.0 | 1.994 | 3.18", "1.4 | 0.94 | 0.4 | 0.0 | 0.0 | 2.003 | 3.15", "3.5 | 2.4 | 2.7 | 0.0 | 0.0 | 2.017 | 3.12", "7.0 | 4.94 | 11.0 | 0.0 | 0.1 | 2.043 | 3.06", "10.5 | 7.57 | 25.0 | 0.0 | 0.3 | 2.074 | 2.99", "14.0 | 10.2 | 45.0 | 0.1 | 0.5 | 2.109 | 2.89", "17.5 | 12.6 | 70.5 | 0.2 | 0.9 | 2.15 | 2.78", "21.0 | 14.8 | 101.4 | 0.5 | 1.4 | 2.198 | 2.65", "24.5 | 16.6 | 136.6 | 0.8 | 2.1 | 2.252 | 2.49", "28.0 | 17.7 | 175.2 | 1.3 | 2.9 | 2.317 | 2.3", "31.5 | 18.2 | 215.8 | 1.8 | 3.8 | 2.399 | 2.1", "35.0 | 17.6 | 256.2 | 2.4 | 4.6 | 2.497 | 1.9"]}, "tests_of_stability_r2SCAN": {"columns": ["strain_percent", "lowest_phonon", "stiffness_of_the_softest_long_wave_GPa"], "rows": ["17.5 | 2.29 THz at Γ | 27.6", "21.0 | 1.03 THz at Γ | 21.5", "24.5 | 1.92i THz at Γ | –", "28.0 | 2.90i THz at Γ | –"]}, "path_PBEsol_strain_percent_and_stress_GPa": "0.0 0.0; 1.4 0.9; 3.5 2.29; 7.0 4.7; 10.5 7.17; 14.0 9.62; 17.5 12.0; 21.0 14.0; 24.5 15.7; 28.0 16.8; 31.5 17.4; 35.0 16.7", "path_RPBE_strain_percent_and_stress_GPa": "0.0 0.0; 1.4 0.79; 3.5 1.99; 7.0 4.05; 10.5 6.14; 14.0 8.14; 17.5 9.96; 21.0 11.5; 24.5 12.7; 28.0 13.5; 31.5 13.8; 33.2 13.7; 35.0 3.96", "at_the_highest_stress_r2SCAN": {"space_group": "C2/m (12)", "stresses_xx_yy_zz_yz_xz_xy_GPa_tension_positive": [0.02, 0.01, 0.03, 0.0, 18.2, 0.0], "bonds_in_the_cell_with_their_lengths_unstrained_and_here_ang": ["2 Ga–O: 1.99 to 2.40", "4 Ga–O: 1.99 to 2.23", "2 Zn–O: 1.97 to 2.15", "2 Ga–O: 1.99 to 2.16", "4 Zn–O: 1.97 to 2.03", "4 Ga–O: 1.99 to 1.94", "8 Ga–O: 1.99 to 1.93", "2 Zn–O: 1.97 to 1.90", "4 Ga–O: 1.99 to 1.91"], "structure": {"cell_ang": [[3.244, -2.853, 4.997], [3.244, 2.853, 4.997], [-1.937, 0.0, 4.997]], "atoms_ang": ["Zn 0.138 0.000 -0.114", "Zn 1.000 0.000 3.861", "Ga 2.845 0.000 9.370", "Ga 3.813 0.000 6.871", "Ga 1.222 -1.427 6.871", "Ga 1.222 1.427 6.871", "O 1.940 0.000 5.791", "O 0.809 0.000 8.102", "O 3.114 1.365 8.055", "O 3.114 -1.365 8.055", "O 4.881 0.000 10.638", "O 3.750 0.000 12.949", "O 2.575 -1.365 10.685", "O 2.575 1.365 10.685"]}}, "gaps_there_on_HSE06's_mesh_eV": {"HSE06": 3.2, "r2SCAN": 2.1}, "run_times": ["r²SCAN relaxation of the crystal, in VASP (14 atoms): 299 s on 32 vCPUs (AMD EPYC).", "r²SCAN relaxations along the path, in VASP, 2 runs (14 atoms): 1,206 to 1,212 s each on 32 vCPUs (AMD EPYC, Intel Xeon).", "HSE06 single point at the peak, in VASP (14 atoms): 1,445 s on 32 vCPUs (AMD EPYC).", "r²SCAN single point at the peak, in VASP (14 atoms): 74 s on 32 vCPUs (AMD EPYC).", "r²SCAN phonons and stiffness of the unstrained crystal, in VASP (14 atoms): 2,085 s on 32 vCPUs (AMD EPYC).", "r²SCAN phonons and stiffness of the strained crystal, in VASP, 4 runs (28 atoms): 6,561 to 9,640 s each on 32 vCPUs (AMD EPYC).", "PBEsol relaxation of the crystal, in VASP (14 atoms): 38 s on 32 vCPUs (AMD EPYC).", "PBEsol relaxations along the path, in VASP (14 atoms): 669 s on 32 vCPUs (Intel Xeon).", "RPBE relaxation of the crystal, in VASP (14 atoms): 52 s on 32 vCPUs (AMD EPYC).", "RPBE relaxations along the path, in VASP (14 atoms): 1,402 s on 32 vCPUs (AMD EPYC)."]}